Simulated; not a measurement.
{"formula": "NaLaCu2F8", "space_group": "I422", "property": "refractive index and optical absorption", "method": {"name": "r²SCAN by independent particles, moved to HSE06's gap, without excitons, local fields, phonons or spin–orbit coupling", "program": "dft", "known_error": "We have no test on magnets, and in our tests on 54 other crystals with direct gaps over 1.2 eV, it missed the refractive index measured below the gap by 3% on average."}, "notes": ["The onsets share the error of HSE06's gap. In our tests on 44 magnetic insulators of 3d metals, HSE06 missed the measured gap, mostly an edge of absorption, by 0.7 eV on average, and was usually too wide.", "The remaining notes are on the crystal's structure and ground state.", "r²SCAN can choose the wrong magnetic order, or give one to a crystal that really has none."], "caution": "Some of these results are doubtful; see the notes after them.", "values": {"refractive_index_at_long_wavelengths": 1.49, "electronic_permittivity": 2.23, "refractive_index_at_589_nm": 1.5, "refractive_index_at_589_nm_by_polarisation": {"across c": 1.49, "along c": 1.52}, "birefringence_at_long_wavelengths": 0.023, "birefringence_at_589_nm": 0.025, "abbe_number": 81, "onset_of_direct_absorption_at_1_per_μm_eV": 5.62, "onset_above_band_gap_eV": 0.08, "onset_of_direct_absorption_at_10_per_μm_eV": 5.8, "direct_absorption_at_589_nm_per_μm": 0, "efficiency_of_an_ideal_solar_cell_0.5_μm_thick_by_direct_absorption_percent": 0.0}, "structure": {"cell": {"a": 5.503, "c": 10.535}, "sites": [["Na", "2a", 0, 0, 0], ["La", "2b", 0, 0, 0.5], ["Cu", "4d", 0, 0.5, 0.25], ["F", "16k", 0.1737, 0.3247, 0.6252]], "relaxed_in": "r²SCAN", "starting_structure": "a guess, made by putting other elements into another crystal's structure, and relaxing or resizing it with learned potentials"}, "ground_state": {"method": "r²SCAN", "program": "dft", "energy_above_hull_meV_per_atom": 14, "magnetic_order": "antiferromagnetic"}, "notes_on_the_results": {"notes": ["Every transition is moved up by 3.15 eV, which makes the least direct gap 5.61 eV, as in HSE06. The band gap in HSE06 is 5.53 eV, and without phonons nothing is absorbed between the two.", "The transition across r²SCAN's least direct gap is forbidden or nearly so: its Kane energy 2|p|²/m is under 0.01 eV. No transition at that point up to 3.0 eV higher has a mean Kane energy of 1 eV.", "Some polarisation reaches 1 per μm at 5.61 eV, and at 5.77 eV all of them do, a spread of 0.15 eV. By axis, it is first reached at 5.77 eV across c and 5.61 eV along c. In between, the strongest absorption falls back to 0.10 per μm, at 5.73 eV.", "Up to 13 eV, the mean ε₂, smoothed by 0.1 eV, has 5 peaks, of which the lowest in energy and the most prominent are 0.26 at 5.8 eV, 0.79 at 8.0 eV, 1.2 at 8.6 eV and 1.4 at 9.4 eV.", "The shift exceeds the gap that it corrects, so the strength of the absorption near the edge is uncertain. Where that absorption is strong, the index is uncertain too, even at long wavelengths. In a magnet one shift for all transitions is crude, and those within an ion's own shell, which colour many such crystals, are missing. r²SCAN misplaces the f levels of La, so the transitions from or to them are unreliable.", "The remaining notes are on the crystal's structure and ground state.", "Without a U, the gap in r²SCAN of a compound with moments on an open d shell can be several times too narrow."]}, "run_times": {"this_property": ["HSE06 single point with band energies (24 atoms, 32 k-points, bands at 1 k-point, spin-polarised): 83 s on 16 vCPUs (Intel Xeon).", "r²SCAN single point with independent-particle optics (24 atoms, 128 k-points, 208 bands, k·p interpolation between the k-points, spin-polarised): 86 s on 16 vCPUs (Intel Xeon).", "r²SCAN single point with independent-particle optics (24 atoms, 128 k-points, 1 k-point for the optics, 58 empty bands, spin-polarised): 83 s on 16 vCPUs (Intel Xeon).", "Together these used 67 vCPU-minutes."]}}